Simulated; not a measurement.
{"reaction": "Al(CH3)3 + SiH2 → Al(SiH2CH3)(CH3)2", "what": "Insertion in the gas: SiH2 inserts into the Al–CH3 bond.", "about": "One reaction of two uncharged molecules in the gas. The first is a precursor for atomic layer or chemical vapour deposition, a fragment of one or the product of its earlier exchanges, and the other a co-reactant, etchant, by-product or radical that it may meet. Such reactions run where doses overlap, and are only analogues of those on a surface. The reaction was listed by rule, so the same pair may react faster in another way, and its molecules may never have been made. Each is taken as a monomer, though some, such as BH3 and many of Al's, dimerise. Formulas show which atoms are joined, and no multiple bonds.", "method": {"program": "PySCF 2.15.1, in Gaussian basis sets with density fitting. Elements beyond Kr have scalar-relativistic core potentials, and lighter ones no relativity.", "search": "The learned potential OrbMol-v2 searched each molecule's shapes, conformers and spins. It sought the path from random guesses with the bonds half made, and by drawing the free molecules together, and followed each saddle down on both sides. Isomers of one complex are taken to interconvert freely.", "structures": "The lowest few forms of each molecule and the lowest path's saddles were relaxed in ωB97X-D3(BJ), in def2-TZVP with def2-SVP on C and H. So were that path's intermediates, and the reactants' complex and the deepest one where the potential binds them by over 34 kJ/mol, in one whole spin. That functional also gave the harmonic vibrations (by finite differences), the dipoles, the Mayer bond orders and the Hirshfeld charges, whose free atoms are spherical, spin-restricted Hartree–Fock ones.", "energies": "Single points on those structures in def2-TZVPD, with no counterpoise correction. ωB97M-V is the main method, and each molecule has the spin that is lowest in it. Open shells are unrestricted, and so is a singlet saddle, pair's complex or molecule with a partly filled d shell, where ωB97X-D3(BJ) finds that lower. Those states were tested for stability only in that functional, from which the others start. The d⁰ molecules of Cr, Ru and Os were tested too, unless a doubt says otherwise, but are taken as open shells only where all four functionals prefer that by 8 kJ/mol or more, since exact exchange favours it. Other singlet molecules are restricted and untested. r²SCAN has no exact exchange, and usually puts barriers too low. Spin–orbit coupling is left out, but for the levels of free O, OH and halogen atoms, which are from separate first-order PBE0 runs in our DFT code.", "CCSD(T)": "On restricted Hartree–Fock orbitals with a frozen core, in def2-TZVPP, plus MP2's change on going to def2-QZVPP. It isn't extrapolated to a complete basis. Transition metals' outer s and p shells, and the d shells of Ga to Br and In to I, are correlated in these valence bases with no counterpoise correction, which overbinds their saddles and complexes (by up to 26 kJ/mol, or 39%, in a few tests in MP2).", "thermal_terms": "Ideal gases at 1 bar, of rigid rotors with unscaled harmonic vibrations, each in one conformer. The entropy of modes under about 100 cm⁻¹ is damped by Grimme's formula. All the methods share these terms.", "rates": "Transition-state theory from the free reactants over each saddle, with Eckart's tunnelling. That is in series with their meeting, as hard spheres 5 Å across, and with the products' parting, by detailed balance with such a meeting (or for a single product, with its falling apart at kT/h). They're forward rates, in the limit of high pressure, with any complex in a steady state. An error of 10 kJ/mol changes one eightfold at 300 °C. The shared entropies' error can be tenfold too, and isn't in the spread."}, "known_errors": ["Against measurements on small molecules, ωB97M-V missed three of our five marks. Its reaction enthalpies are off by 7 kJ/mol on average (8%) in 27 cases with no transition metal, which passed, and by 20 (24%) in 14 with one, which missed. Its 16 rates of abstraction are off threefold on average, which passed. Its 12 other rates are off twentyfold, and their changes between like cases by 106%, which missed. The worst are its only two of transition metals: Ti(NMe2)4 with NH3 is ten million times too slow, for no known reason, and Fe(CO)4 with H2, which changes spin, 20,000 times too fast. Its 20 activation energies are off by 7 kJ/mol (42%), which missed. In that order CCSD(T), which lacks that Ti case, is off by 6%, 16%, elevenfold, eightfold and 21%. Four more cases have no calculated rate. Nearly all the rates are of silanes and germanes, and none is of Mo, W, Ru, Rh or Ir, nor of an exchange between centres, a silylation, an addition to an oxo or a transfer of O.", "In 47 random cases with a rate, most of them small, a separate search from other random starts gave one over ten times higher in 1 (2%), by 300,000 times, and over ten times lower in 2.", "DFT refines only the potential's lowest saddle for a stage, unless that fails. "], "molecules": {"Al(CH3)3": {"spin": "singlet", "reacting_bonds": ["Al–C 1.96 Å, order 1.05"], "dipole_D": 0.01, "symmetry_number": 6}, "SiH2": {"spin": "singlet", "dipole_D": 0.27, "symmetry_number": 2}, "Al(SiH2CH3)(CH3)2": {"spin": "singlet", "reacting_bonds": ["Al–Si 2.45 Å, order 0.90", "Si–C 1.89 Å, order 1.10"], "charges_e": ["Al +0.49", "Si +0.14"], "dipole_D": 1.08, "symmetry_number": 1}}, "the_parted_bond_in_the_product": "Al–C 3.64 Å, order 0.00", "reaction_enthalpy_at_298_K_kJ_mol": {"ωB97M-V": -208.1, "PW6B95-D3(BJ)": -224.8, "PBE0-D3(BJ)": -240.4, "r²SCAN-D4": -240.7, "CCSD(T)": -216.0, "range": "32.6 kJ/mol, 14% of their mean size", "signs": "agree"}, "of_which_zero_point_kJ_mol": 18.3, "reaction_entropy_at_298_K_J_mol_K": -138.8, "ωB97M-V_reaction_free_energy_at_1_bar_kJ_mol": {"100 °C": -156.0, "200 °C": -141.6, "300 °C": -127.2, "400 °C": -113.0}, "paths": [{"whole_spin": "singlet", "tries": 64, "path": "The lowest found. A lower one may exist.", "stages": [{"no_barrier": "On the potential the free reactants can fall together into the product with no barrier. ωB97X-D3(BJ) single points at 24 places on that approach, from +2 to -256 kJ/mol over those molecules in their lowest spins, show none over 4 kJ/mol, though one between two of them wouldn't show, and that functional and basis tend to bind more than ωB97M-V does."}]}], "rates": {"no_saddle": "The methods enter only by the reaction's free energy, so their agreement says nothing of the rate's error.", "°C": [100, 200, 300, 400], "log10_rate_constant_cm3_per_molecule_and_s": {"hard spheres": [-9.3, -9.3, -9.2, -9.2]}, "ωB97M-V_log10_chance_per_collision": [0.0, 0.0, 0.0, 0.0], "ωB97M-V_limited_at_300_°C_by": "the reactants' meeting, so this is only a ceiling, and the need to line up can make the real rate far lower"}, "doubts": ["A single product has to lose its energy in collisions, so at a reactor's low pressure the rate can be far lower, or the product may fall apart in another way."], "run_times": ["search over shapes, conformers and spins, with the learned potential OrbMol-v2, 3 runs (3 to 16 atoms): 13 to 54 s each on 4 vCPUs (AMD EPYC, Intel Xeon).", "ωB97X-D3(BJ) relaxations and vibrations, and single points in four functionals, in PySCF, 2 runs (3 to 13 atoms): 13 to 320 s each on 4 vCPUs (AMD EPYC).", "ωB97X-D3(BJ) relaxations and vibrations, and single points in four functionals, in PySCF (16 atoms): 276 s on 8 vCPUs (AMD EPYC).", "search for a reaction's path, with the learned potential OrbMol-v2 (16 atoms): 148 s on 16 vCPUs (Intel Xeon).", "ωB97X-D3(BJ) single points along a path, in PySCF (16 atoms): 144 s on 8 vCPUs (AMD EPYC).", "CCSD(T) in a triple-zeta basis, and MP2 in that and a quadruple-zeta one, in PySCF (13 atoms): 398 s on 8 vCPUs (AMD EPYC).", "CCSD(T) in a triple-zeta basis, and MP2 in that and a quadruple-zeta one, in PySCF (3 atoms): 7 s on 4 vCPUs (AMD EPYC).", "CCSD(T) in a triple-zeta basis, and MP2 in that and a quadruple-zeta one, in PySCF (16 atoms): 759 s on 16 vCPUs (AMD EPYC)."]}